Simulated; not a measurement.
{"series": "Adsorption of Zr(NEtMe)4 on NHx-ended nitrides", "what_changes": "the nitride", "about": "These values are gathered from the members' own records, and the series may have further members that aren't given here. A pair of members is compared in the methods that have both. The methods disagree on it if two put it in opposite orders, each by more than any stated margin, and it's otherwise too close to tell if one is within that margin. Signs are counted likewise. A percentage is null where the mean size is within the margin. Agreement between methods doesn't show that they're right.", "quantities": [{"quantity": "adsorption energy, in eV", "methods_and_checks": ["Plane-wave PAW DFT, with one adsorbate in a periodic slab's cell. A learned potential proposed the poses, r²SCAN+rVV10 relaxed the best, and the other functionals took its lowest structure, which they relaxed again on metals and left as it was elsewhere, so another form may be lower in them. Each value is for the lowest structure found in which the adsorbate stays whole, counted from the clean slab and the free adsorbate, and is negative for binding. A member that reacted in every start, or in effect in its lowest structure, is missing. Reactions weren't searched for and no barrier was calculated, so a member with no remark on a lower product may be only metastable too. Members can also differ in their cell, as each one's coverage shows, and unlike surfaces in their slab's thickness and in how fully they're ended."], "members": [{"member": "β-Si₃N₄(0001) with 6.0 NH₂ and 6.0 NH per nm²", "note": "0.7 per nm²; hydrogen-bonded; its class is unchecked against measurements. ", "r²SCAN+rVV10": -0.97, "rev-vdW-DF2": -0.8, "RPBE-D3": -1.0, "HSE06-D3": -1.02, "ωB97M-V": -1.04}, {"member": "TiN(111), with a full layer of NH in the places of the next N", "note": "0.7 per nm²; no bond to the surface; its class is unchecked against measurements. ", "r²SCAN+rVV10": -0.98, "rev-vdW-DF2": -0.82, "vdW-DF2": -0.87}, {"member": "GaN(0001), with NH₂ on three in four of the top Ga atoms and NH₃ on the rest", "note": "1.0 per nm²; no bond to the surface; without the slab its periodic images attract it by 0.09 eV in r²SCAN+rVV10; its class is unchecked against measurements. ", "r²SCAN+rVV10": -0.95, "rev-vdW-DF2": -0.81, "RPBE-D3": -0.91, "HSE06-D3": -1.0, "ωB97M-V": -1.05}], "agreement": {"margin": 0.05, "all methods": {"on_each_member's_sign": {"agree": 3, "disagree": 0}, "on_each_pair's_order": {"agree": 0, "disagree": 0, "too_close_to_tell": 3}}, "rev-vdW-DF2 against r²SCAN+rVV10": {"on_each_member's_sign": {"agree": 3, "disagree": 0}, "on_each_pair's_order": {"agree": 0, "disagree": 0, "too_close_to_tell": 3}, "mean_difference": 0.157, "mean_absolute_difference_as_percent_of_the_mean_size": 16.2, "mean_absolute_difference_in_changes_between_members_as_percent_of_their_mean_size": null}, "RPBE-D3 against r²SCAN+rVV10": {"on_each_member's_sign": {"agree": 2, "disagree": 0}, "on_each_pair's_order": {"agree": 0, "disagree": 0, "too_close_to_tell": 1}, "mean_difference": 0.005, "mean_absolute_difference_as_percent_of_the_mean_size": 3.6, "mean_absolute_difference_in_changes_between_members_as_percent_of_their_mean_size": null}, "HSE06-D3 against r²SCAN+rVV10": {"on_each_member's_sign": {"agree": 2, "disagree": 0}, "on_each_pair's_order": {"agree": 0, "disagree": 0, "too_close_to_tell": 1}, "mean_difference": -0.05, "mean_absolute_difference_as_percent_of_the_mean_size": 5.2, "mean_absolute_difference_in_changes_between_members_as_percent_of_their_mean_size": null}, "ωB97M-V against r²SCAN+rVV10": {"on_each_member's_sign": {"agree": 2, "disagree": 0}, "on_each_pair's_order": {"agree": 0, "disagree": 0, "too_close_to_tell": 1}, "mean_difference": -0.085, "mean_absolute_difference_as_percent_of_the_mean_size": 8.9, "mean_absolute_difference_in_changes_between_members_as_percent_of_their_mean_size": null}}}]}